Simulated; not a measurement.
{"series": "Reactions of TiCl4, by its Ti–Cl, at models of a dielectric's sites", "what_changes": "the site", "about": "These values are gathered from the members' own records, and the series may have further members that aren't given here. A pair of members is compared in the methods that have both. The methods disagree on it if two put it in opposite orders, each by more than any stated margin, and it's otherwise too close to tell if one is within that margin. Signs are counted likewise. A percentage is null where the mean size is within the margin. Agreement between methods doesn't show that they're right.", "quantities": [{"quantity": "the reaction's enthalpy at 298 K, in kJ/mol", "methods_and_checks": ["Single points in def2-TZVPD in PySCF, on ωB97X-D3(BJ) structures (or in a few cases ωB97X-V's) that the learned potential OrbMol-v2 proposed, with harmonic thermal terms. Each is one reaction of free molecules in the gas, which was listed by rule, and the pair may react faster in another way. Against measurements on small molecules, ωB97M-V missed three of our five marks. Its reaction enthalpies are off by 7 kJ/mol on average (8%) in 27 cases with no transition metal, which passed, and by 20 (24%) in 14 with one, which missed. Its 16 rates of abstraction are off threefold on average, which passed. Its 12 other rates are off twentyfold, and their changes between like cases by 106%, which missed. The worst are its only two of transition metals: Ti(NMe2)4 with NH3 is ten million times too slow, for no known reason, and Fe(CO)4 with H2, which changes spin, 20,000 times too fast. Its 20 activation energies are off by 7 kJ/mol (42%), which missed. In that order CCSD(T), which lacks that Ti case, is off by 6%, 16%, elevenfold, eightfold and 21%. Four more cases have no calculated rate. Nearly all the rates are of silanes and germanes, and none is of Mo, W, Ru, Rh or Ir, nor of an exchange between centres, a silylation, an addition to an oxo or a transfer of O. The second reactant is a small molecule that stands for one site of a surface, and its other groups only cap the bonds that would go on into the solid. It's free in the gas, so it lacks the solid's stiffness, crowding and neighbouring sites, and a cap that bends round and binds can set a value or a trend. Each molecule is taken as a monomer, though some dimerise, as many of Al's do. No site's model was checked against a measurement on a surface. So a small difference between two sites may be chance."], "members": [{"member": "a carbosilane ring of two Si (a low-k SiOCH, as cyclo[CH2SiH2CH2SiH2]), at its Si–C: TiCl4 + cyclo[CH2SiH2CH2SiH2] → Ti(CH2SiH2CH2SiH2Cl)Cl3", "ωB97M-V": -51.3, "PW6B95-D3(BJ)": -42.5, "PBE0-D3(BJ)": -44.1, "r²SCAN-D4": -33.6}, {"member": "a methyl (a low-k SiOCH, as Si(CH3)(OSiH3)3), at its Si–CH3: TiCl4 + Si(CH3)(OSiH3)3 → Ti(CH3)Cl3 + SiCl(OSiH3)3", "ωB97M-V": 56.6, "PW6B95-D3(BJ)": 67.6, "PBE0-D3(BJ)": 66.4, "r²SCAN-D4": 71.7}, {"member": "a phenolic hydroxyl (an oxidised carbon mask, or a resist, as C6H5OH), at its H–OC6H5: TiCl4 + C6H5OH → Ti(OC6H5)Cl3 + HCl", "ωB97M-V": -11.7, "PW6B95-D3(BJ)": -10.5, "PBE0-D3(BJ)": -8.8, "r²SCAN-D4": -8.8}], "agreement": {"margin": 4.0, "all methods": {"on_each_member's_sign": {"agree": 3, "disagree": 0}, "on_each_pair's_order": {"agree": 3, "disagree": 0}}, "PW6B95-D3(BJ) against ωB97M-V": {"on_each_member's_sign": {"agree": 3, "disagree": 0}, "on_each_pair's_order": {"agree": 3, "disagree": 0}, "mean_difference": 7.0, "mean_absolute_difference_as_percent_of_the_mean_size": 17.6, "mean_absolute_difference_in_changes_between_members_as_percent_of_their_mean_size": 9.1}, "PBE0-D3(BJ) against ωB97M-V": {"on_each_member's_sign": {"agree": 3, "disagree": 0}, "on_each_pair's_order": {"agree": 3, "disagree": 0}, "mean_difference": 6.63, "mean_absolute_difference_as_percent_of_the_mean_size": 16.6, "mean_absolute_difference_in_changes_between_members_as_percent_of_their_mean_size": 6.4}, "r²SCAN-D4 against ωB97M-V": {"on_each_member's_sign": {"agree": 3, "disagree": 0}, "on_each_pair's_order": {"agree": 3, "disagree": 0}, "mean_difference": 11.9, "mean_absolute_difference_as_percent_of_the_mean_size": 29.8, "mean_absolute_difference_in_changes_between_members_as_percent_of_their_mean_size": 13.7}}}, {"quantity": "the enthalpy of the fastest path's highest saddle over the free reactants at 298 K, in kJ/mol", "methods_and_checks": ["Single points in def2-TZVPD in PySCF, on ωB97X-D3(BJ) structures (or in a few cases ωB97X-V's) that the learned potential OrbMol-v2 proposed, with harmonic thermal terms. Each is one reaction of free molecules in the gas, which was listed by rule, and the pair may react faster in another way. Against measurements on small molecules, ωB97M-V missed three of our five marks. Its reaction enthalpies are off by 7 kJ/mol on average (8%) in 27 cases with no transition metal, which passed, and by 20 (24%) in 14 with one, which missed. Its 16 rates of abstraction are off threefold on average, which passed. Its 12 other rates are off twentyfold, and their changes between like cases by 106%, which missed. The worst are its only two of transition metals: Ti(NMe2)4 with NH3 is ten million times too slow, for no known reason, and Fe(CO)4 with H2, which changes spin, 20,000 times too fast. Its 20 activation energies are off by 7 kJ/mol (42%), which missed. In that order CCSD(T), which lacks that Ti case, is off by 6%, 16%, elevenfold, eightfold and 21%. Four more cases have no calculated rate. Nearly all the rates are of silanes and germanes, and none is of Mo, W, Ru, Rh or Ir, nor of an exchange between centres, a silylation, an addition to an oxo or a transfer of O. The second reactant is a small molecule that stands for one site of a surface, and its other groups only cap the bonds that would go on into the solid. It's free in the gas, so it lacks the solid's stiffness, crowding and neighbouring sites, and a cap that bends round and binds can set a value or a trend. Each molecule is taken as a monomer, though some dimerise, as many of Al's do. No site's model was checked against a measurement on a surface. So a small difference between two sites may be chance."], "members": [{"member": "a carbosilane ring of two Si (a low-k SiOCH, as cyclo[CH2SiH2CH2SiH2]), at its Si–C: TiCl4 + cyclo[CH2SiH2CH2SiH2] → Ti(CH2SiH2CH2SiH2Cl)Cl3", "ωB97M-V": 122.1, "PW6B95-D3(BJ)": 110.9, "PBE0-D3(BJ)": 114.8, "r²SCAN-D4": 125.6}, {"member": "a methyl (a low-k SiOCH, as Si(CH3)(OSiH3)3), at its Si–CH3: TiCl4 + Si(CH3)(OSiH3)3 → Ti(CH3)Cl3 + SiCl(OSiH3)3", "note": "The highest saddle is also held by another of the model's groups (Ti–O 2.10 Å, order 0.36). Unless that is a neighbouring group of the site itself, a surface may not offer it, so the saddle may lie too low.", "ωB97M-V": 156.5, "PW6B95-D3(BJ)": 142.4, "PBE0-D3(BJ)": 151.7, "r²SCAN-D4": 163.4}, {"member": "a phenolic hydroxyl (an oxidised carbon mask, or a resist, as C6H5OH), at its H–OC6H5: TiCl4 + C6H5OH → Ti(OC6H5)Cl3 + HCl", "ωB97M-V": 32.5, "PW6B95-D3(BJ)": 33.2, "PBE0-D3(BJ)": 26.2, "r²SCAN-D4": 22.3}], "agreement": {"margin": 4.0, "all methods": {"on_each_member's_sign": {"agree": 3, "disagree": 0}, "on_each_pair's_order": {"agree": 3, "disagree": 0}}, "PW6B95-D3(BJ) against ωB97M-V": {"on_each_member's_sign": {"agree": 3, "disagree": 0}, "on_each_pair's_order": {"agree": 3, "disagree": 0}, "mean_difference": -8.2, "mean_absolute_difference_as_percent_of_the_mean_size": 8.4, "mean_absolute_difference_in_changes_between_members_as_percent_of_their_mean_size": 11.9}, "PBE0-D3(BJ) against ωB97M-V": {"on_each_member's_sign": {"agree": 3, "disagree": 0}, "on_each_pair's_order": {"agree": 3, "disagree": 0}, "mean_difference": -6.13, "mean_absolute_difference_as_percent_of_the_mean_size": 5.9, "mean_absolute_difference_in_changes_between_members_as_percent_of_their_mean_size": 2.0}, "r²SCAN-D4 against ωB97M-V": {"on_each_member's_sign": {"agree": 3, "disagree": 0}, "on_each_pair's_order": {"agree": 3, "disagree": 0}, "mean_difference": 0.0667, "mean_absolute_difference_as_percent_of_the_mean_size": 6.6, "mean_absolute_difference_in_changes_between_members_as_percent_of_their_mean_size": 13.8}}}]}